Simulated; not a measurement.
{"property": "nucleation of a metal on a surface: a small cluster, flat against heaped", "metal": "Ti", "atoms": 3, "substrate": "bare MgO(100)", "series": ["Ti clusters on bare MgO(100), by the number of atoms", "Clusters of 3 atoms on bare MgO(100), by the metal", "Clusters of 3 Ti atoms, by the substrate"], "slab": "The slab was cut from the bulk crystal, with 3 planes, of which the lowest is held. Its back is bare and relaxed. Its cell has 96 atoms.", "method": "Plane-wave PAW DFT, with a dipole correction, a 2×2 k-mesh shifted off Γ and 0.03 eV of Gaussian smearing, from which the energies are extrapolated to none. r²SCAN+rVV10 (cutoff 570 eV) chose the structures. PBEsol (510 eV) and rev-vdW-DF2 (510 eV) relaxed those again wherever they give a value, with no wider search. All are on r²SCAN+rVV10's lattice. In the DFT code each final energy had a search for lower electronic states with collinear spins, which doesn't try every magnetic order. There is no spin–orbit, zero-point or thermal term, and no vibrations were calculated. The free atom is in each method's lowest state, which needn't be the real atom's.", "search": "The learned potentials PET-MAD-S v1.6.0 and PET-OMat-S v1.0.0 (with D3) and a third one relaxed 370 random, grown and altered starts, and any that split or came within 4.3 Å of its periodic image was dropped. r²SCAN+rVV10 at 450 eV on a 1×1 k-mesh shifted off Γ began to relax 7 of their low structures, and went on with 4, of which 3 had the full settings. A potential also chose some of the relaxations' steps, but every structure here ends on DFT's own forces (at most 0.06 eV/Å, or 0.08 in the other relaxed methods).", "definitions": "A cluster is heaped if an atom sits on top of others, or stands over 1.2 Å above one and clearly further from the slab, so an upright one counts. Any other is called flat, and can be tilted, puckered or even three-dimensional. Either may be a saddle. One under which a bond of the slab has parted counts apart, as reacted. Reactions, alloying and defects weren't searched for. But for their difference, the energies are of the lower of flat and heaped, and a positive binding is a gain.", "known_errors": "This method missed our own marks against measurements. In r²SCAN+rVV10, dimers' binding on metals had a median error of 47% (0.09 eV; always guessing the measured median gives 34%), too strong in 6 of 14, with the right sign in 10 of 11 changes over 0.1 eV. Lone atoms' binding, nearly all on metals, had a median error of 26% (0.53 eV; always guessing the measured median gives 15%), too strong in 21 of 26, with the right sign in 48 of 62 changes over 0.1 eV. Whether the flat cluster of six is the lower gave the observed wetting in 50 of 59 pairs, and wrongly said 'wets' in 9 and 'does not wet' in 0, while guessing that metals alone are wetted gets 50. No nitride, silica or passivated face was among these. A search of twice the effort from another seed, on 25 random pairs of this sort, ended over 0.1 eV lower for 8 of 129 structures and as much higher for 1 (by at most 1.2 eV, or 11% of that one's binding against free atoms). It found 6 forms that the first hadn't, and missed 3. With a denser mesh (and a metal one layer thicker) or a wider sheet, the binding per atom of 12 clusters of four against free atoms moved by at most 0.09 eV (2%). Heaped less flat moved by at most 0.11 eV (10% of its mean size), but for one case whose new search missed the lowest heap, by 2.0 eV.", "energies_eV": {"heaped less flat, for the whole cluster (positive if flat is lower)": {"r²SCAN+rVV10": 1.34, "PBEsol": 0.9, "rev-vdW-DF2": 0.86}, "binding per atom, against lone adatoms": {"r²SCAN+rVV10": 0.95, "PBEsol": 1.38, "rev-vdW-DF2": 1.18}, "binding of the last atom, against a lone adatom": {"r²SCAN+rVV10": 1.61, "PBEsol": 2.05, "rev-vdW-DF2": 1.78}, "energy per atom over the bulk metal": {"r²SCAN+rVV10": 2.39, "PBEsol": 2.52, "rev-vdW-DF2": 2.42}, "binding per atom, against free atoms": {"r²SCAN+rVV10": 2.48, "PBEsol": 3.3, "rev-vdW-DF2": 2.96}}, "agreement_on_the_sign": {"heaped less flat, for the whole cluster (positive if flat is lower)": "all 3 methods agree", "binding per atom, against lone adatoms": "all 3 methods agree"}, "structures_in_r²SCAN+rVV10": {"surface_cell_ang": [[11.87, 0.0], [0.0, 11.87]], "flat": {"shape": "planar", "raised_atoms": 0, "distances_between_neighbours_ang": [2.39, 2.39, 3.02], "each_atom's_nearest_in_the_slab_ang": ["O 2.01", "O 2.05", "O 2.01"], "heights_over_the_clean_slab's_highest_atom_but_H_ang": [2.16, 2.06, 2.16], "largest_move_of_a_slab_atom_but_H_ang": 0.25, "bader_charge_e": 0.11, "atoms'_Hirshfeld_moments_muB": [0.6, 0.8, 0.6], "moment_of_the_cell_muB": 2.0, "highest_filled_and_lowest_empty_level_on_the_mesh_from_the_vacuum_eV": [-3.23, -2.53], "binding_within_the_cluster_lifted_off_and_frozen_eV": 3.43, "binding_of_that_frozen_cluster_to_the_slab_eV": 4.02, "distance_to_its_periodic_image_ang": 9.5, "atoms_from_its_middle_ang": ["Ti 0.63 1.50 0.03", "Ti 0.87 -0.87 -0.06", "Ti -1.50 -0.63 0.03"], "nearest_slab_atoms_ang": ["O 0.94 2.01 -1.88", "O -2.01 -0.94 -1.88", "O 1.04 -1.04 -2.11", "Mg -0.56 0.56 -2.23", "Mg 2.59 0.48 -2.06", "Mg -0.48 -2.59 -2.06", "Mg 2.53 -2.53 -2.12", "Mg -0.57 3.54 -2.12", "Mg -3.54 0.57 -2.12"]}, "heaped": {"shape": "planar", "raised_atoms": 1, "distances_between_neighbours_ang": [2.14, 2.14, 3.34], "each_atom's_nearest_in_the_slab_ang": ["O 3.61", "O 1.96", "O 1.96"], "heights_over_the_clean_slab's_highest_atom_but_H_ang": [3.43, 2.1, 2.1], "largest_move_of_a_slab_atom_but_H_ang": 0.18, "bader_charge_e": -0.01, "atoms'_Hirshfeld_moments_muB": [1.0, 0.5, 0.5], "moment_of_the_cell_muB": 2.0, "highest_filled_and_lowest_empty_level_on_the_mesh_from_the_vacuum_eV": [-3.35, -2.53], "binding_within_the_cluster_lifted_off_and_frozen_eV": 3.21, "binding_of_that_frozen_cluster_to_the_slab_eV": 2.9, "distance_to_its_periodic_image_ang": 8.5, "atoms_from_its_middle_ang": ["Ti 0.00 0.01 0.89", "Ti 1.67 0.00 -0.44", "Ti -1.67 -0.01 -0.44"], "nearest_slab_atoms_ang": ["O -1.50 0.03 -2.40", "O 1.50 0.03 -2.40", "Mg -3.05 -1.53 -2.58", "Mg 3.05 -1.53 -2.58", "Mg 3.04 1.59 -2.58", "Mg -3.04 1.59 -2.58", "Mg 0.00 -1.58 -2.47", "Mg 0.00 1.63 -2.46"]}}, "lone_adatom": {"binding_against_the_free_atom_eV": {"r²SCAN+rVV10": 1.53, "PBEsol": 1.93, "rev-vdW-DF2": 1.78}, "in_r²SCAN+rVV10": {"each_atom's_nearest_in_the_slab_ang": ["O 1.94"], "heights_over_the_clean_slab's_highest_atom_but_H_ang": [2.18], "largest_move_of_a_slab_atom_but_H_ang": 0.24, "bader_charge_e": 0.05, "atoms'_Hirshfeld_moments_muB": [1.9], "moment_of_the_cell_muB": 2.0, "highest_filled_and_lowest_empty_level_on_the_mesh_from_the_vacuum_eV": [-3.33, -1.78]}}, "free_atom's_unpaired_electrons": {"r²SCAN+rVV10": 4.0, "PBEsol": 4.0, "rev-vdW-DF2": 3.5, "HSE06+D3(BJ)": 2.0}, "bulk_metal_cohesive_energy_eV": {"r²SCAN+rVV10": 4.88, "PBEsol": 5.82, "rev-vdW-DF2": 5.38}, "clean_slab_in_r²SCAN+rVV10": {"band_edges_from_the_vacuum_on_a_2x2_mesh_through_Gamma_eV": [-5.46, -1.36]}, "other_runs": "Those of the lone adatom, the clean slab and the other references are in this pair's record of two atoms, and each smaller cluster's in its own.", "run_times": ["relaxations with a learned potential, and not DFT, 3 runs (99 atoms): 1 to 12 s each on one shared H100.", "search for a cluster's structures on the learned potential PET-MAD-S v1.6.0 (99 atoms): 360 s on 8 vCPUs (AMD EPYC).", "search for a cluster's structures on the learned potential PET-OMat-S v1.0.0 (99 atoms): 561 s on 8 vCPUs (AMD EPYC).", "r²SCAN+rVV10 points of a first look at a cluster, in the DFT code, 4 runs (99 atoms): 412 to 571 s each on 8 vCPUs (Intel Xeon).", "r²SCAN+rVV10 points of a first look at a cluster (first steps chosen on PET-MAD-S v1.6.0, corrected to them), in the DFT code (99 atoms): 469 s on 8 vCPUs (Intel Xeon).", "r²SCAN+rVV10 points of a first look at a cluster (first steps chosen on PET-OMat-S v1.0.0, corrected to them), in the DFT code, 2 runs (99 atoms): 242 to 446 s each on 8 vCPUs (AMD EPYC, Intel Xeon).", "r²SCAN+rVV10 points that relax a cluster (first steps chosen on PET-OMat-S v1.0.0, corrected to them), in the DFT code, 2 runs (99 atoms): 184 to 1,556 s each on 8 vCPUs (AMD EPYC).", "r²SCAN+rVV10 points that relax a cluster (first steps chosen on PET-MAD-S v1.6.0, corrected to them), in the DFT code (99 atoms): 507 s on 8 vCPUs (AMD EPYC 9755).", "r²SCAN+rVV10 points that relax a cluster, in the DFT code (99 atoms): 415 s on 8 vCPUs (AMD EPYC).", "r²SCAN+rVV10 points that relax a cluster, with the search for lower states (first steps chosen on PET-OMat-S v1.0.0, corrected to them), in the DFT code, 2 runs (99 atoms): 918 to 1,507 s each on 16 vCPUs (AMD EPYC).", "r²SCAN+rVV10 points that relax a cluster, with the search for lower states, in the DFT code (99 atoms): 1,442 s on 16 vCPUs (AMD EPYC).", "PBEsol points that relax a cluster, with the search for lower states (first steps chosen on PET-OMat-S v1.0.0, corrected to them), in the DFT code (99 atoms): 702 s on 16 vCPUs (AMD EPYC 9755).", "rev-vdW-DF2 points that relax a cluster, with the search for lower states (first steps chosen on PET-OMat-S v1.0.0, corrected to them), in the DFT code (99 atoms): 272 s on 16 vCPUs (AMD EPYC).", "r²SCAN+rVV10 single points of a cluster lifted off its slab, with the search for lower states, in the DFT code, 2 runs (3 atoms): 481 to 829 s each on 8 vCPUs (AMD EPYC 9755).", "PBEsol points that relax a cluster, with the search for lower states, in the DFT code (99 atoms): 652 s on 16 vCPUs (AMD EPYC).", "rev-vdW-DF2 points that relax a cluster, with the search for lower states, in the DFT code (99 atoms): 724 s on 16 vCPUs (Intel Xeon)."]}